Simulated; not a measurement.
{"solid": "Ta5P3", "about": "A crystal that was tested as a rival to conductors in their atomic layer deposition. It may be unstable, or no solid at these temperatures. It was relaxed from a database's structure, with no shaking. No other forms were searched, so this needn't be the lowest or the usual one.", "method": "Plane-wave PAW DFT, with no Hubbard U or spin–orbit coupling. rev-vdW-DF2 made the structures, and the other functionals are single points on those. Each energy had a search for lower electronic states, and is extrapolated to no smearing. optB88-vdW is close kin to rev-vdW-DF2, so their agreement shows little, and RPBE has no dispersion, which leaves layered and molecular crystals strained or unbound. Every functional's thermal terms come from rev-vdW-DF2's harmonic phonons (by phonopy), at a fixed volume, with no electronic, magnetic or configurational entropy. Melting, sublimation and other changes of phase are ignored.", "lab_check": "This sort of solid hasn't been checked against measurements here.", "formation_in_eV_an_atom": {"from": "solid Ta and black phosphorus", "static_energy": {"rev-vdW-DF2": -0.772, "r²SCAN+rVV10": -0.858, "optB88-vdW": -0.72, "RPBE": -0.755}, "agreement_on_that": "The methods agree on the sign, and range over 0.14 eV an atom, or 18% of their mean.", "enthalpy_at_298_K": {"rev-vdW-DF2": -0.77, "r²SCAN+rVV10": -0.856, "optB88-vdW": -0.718, "RPBE": -0.752}, "free_energy_at_200_°C": {"rev-vdW-DF2": -0.746, "r²SCAN+rVV10": -0.832, "optB88-vdW": -0.695, "RPBE": -0.729}, "free_energy_at_300_°C": {"rev-vdW-DF2": -0.741, "r²SCAN+rVV10": -0.827, "optB88-vdW": -0.69, "RPBE": -0.724}, "free_energy_at_400_°C": {"rev-vdW-DF2": -0.736, "r²SCAN+rVV10": -0.822, "optB88-vdW": -0.685, "RPBE": -0.719}}, "in_rev-vdW-DF2": {"space_group": "Pnma (62)", "volume_in_Å³_an_atom": 15.57, "shortest_distances_in_Å": {"P–P": 3.29, "P–Ta": 2.43, "Ta–Ta": 2.824}, "structure": {"cell": {"a_Å": 25.421, "b_Å": 3.406, "c_Å": 11.509, "alpha": 90.0, "beta": 90.0, "gamma": 90.0}, "fractional_positions": "Ta 0.7243 0.2500 0.8746; Ta 0.6525 0.7500 0.4399; Ta 0.1525 0.7500 0.0601; Ta 0.8475 0.2500 0.9399; Ta 0.4545 0.2500 0.6933; Ta 0.5455 0.7500 0.3067; Ta 0.0455 0.7500 0.1933; Ta 0.9545 0.2500 0.8067; Ta 0.3475 0.2500 0.5601; Ta 0.5361 0.7500 0.5823; Ta 0.0361 0.7500 0.9177; Ta 0.9639 0.2500 0.0823; Ta 0.4998 0.2500 0.1065; Ta 0.5002 0.7500 0.8935; Ta 0.0002 0.7500 0.6065; Ta 0.9998 0.2500 0.3935; Ta 0.8231 0.2500 0.5400; Ta 0.1769 0.7500 0.4600; Ta 0.6769 0.7500 0.0400; Ta 0.3231 0.2500 0.9600; Ta 0.7615 0.2500 0.1521; Ta 0.2385 0.7500 0.8479; Ta 0.7385 0.7500 0.6521; Ta 0.2615 0.2500 0.3479; Ta 0.4639 0.2500 0.4177; Ta 0.2757 0.7500 0.1254; Ta 0.7757 0.7500 0.3746; Ta 0.2243 0.2500 0.6254; Ta 0.6368 0.2500 0.6534; Ta 0.3632 0.7500 0.3466; Ta 0.8632 0.7500 0.1534; Ta 0.1368 0.2500 0.8466; Ta 0.6246 0.2500 0.2116; Ta 0.3754 0.7500 0.7884; Ta 0.8754 0.7500 0.7116; Ta 0.1246 0.2500 0.2884; Ta 0.5999 0.2500 0.9326; Ta 0.4001 0.7500 0.0674; Ta 0.9001 0.7500 0.4326; Ta 0.0999 0.2500 0.5674; P 0.9267 0.2500 0.5834; P 0.0733 0.7500 0.4166; P 0.5733 0.7500 0.0834; P 0.4267 0.2500 0.9166; P 0.8442 0.2500 0.3113; P 0.1558 0.7500 0.6887; P 0.6558 0.7500 0.8113; P 0.3442 0.2500 0.1887; P 0.8018 0.2500 0.7512; P 0.1982 0.7500 0.2488; P 0.6982 0.7500 0.2512; P 0.3018 0.2500 0.7488; P 0.7210 0.2500 0.4936; P 0.2790 0.7500 0.5064; P 0.7790 0.7500 0.9936; P 0.2210 0.2500 0.0064; P 0.5778 0.2500 0.4484; P 0.4222 0.7500 0.5516; P 0.9222 0.7500 0.9484; P 0.0778 0.2500 0.0516; P 0.5486 0.2500 0.7500; P 0.4514 0.7500 0.2500; P 0.9514 0.7500 0.2500; P 0.0486 0.2500 0.7500"}, "phonons": {"atoms_in_the_supercell": 192, "highest_in_cm⁻¹_with_no_LO–TO_splitting": 452, "zero_point_energy_in_eV_an_atom": 0.039, "entropy_at_298_K_in_J/K_a_mole_of_formula_units": 240.9}}, "run_times": ["rev-vdW-DF2 relaxation of a crystal (64 atoms): 189 s on 16 vCPUs (AMD EPYC).", "rev-vdW-DF2 single point, with a search for lower electronic states (64 atoms): 493 s on 16 vCPUs (AMD EPYC).", "r²SCAN+rVV10 single point, with a search for lower electronic states (64 atoms): 750 s on 16 vCPUs (AMD EPYC).", "optB88-vdW single point, with a search for lower electronic states (64 atoms): 289 s on 16 vCPUs (AMD EPYC).", "RPBE single point, with a search for lower electronic states (64 atoms): 743 s on 16 vCPUs (AMD EPYC).", "rev-vdW-DF2 forces for phonopy's finite displacements, in the DFT code (192 atoms): 5,190 s on 16 vCPUs (AMD EPYC)."]}